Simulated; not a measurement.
{"film": "amorphous In–La oxide (In:La = 5:1)", "defect": "an oxygen vacancy", "series": "Oxygen vacancies in amorphous In–La oxide (In:La = 5:1), from site to site", "method": "Plane-wave PAW DFT in our DFT code, at the one k-point (¼, ¼, ¼) and at the film's own fixed lattice. r²SCAN found the structures, with the middle of a smooth cutoff at 330 eV in the searches and then at 540 eV. HSE06, DD-PBE0 and HISS are single points at those structures, at 510 eV. DD-PBE0 has 1/ε∞ = 0.245 of exact exchange, by the film's calculated ε∞, and HISS is a double range-separated hybrid. An even number of electrons was relaxed without spin, and then tested for a lower magnetic state in r²SCAN, but in the hybrids only at saddles with a narrow gap. \"HSE06, relaxed\" is no single point, but has each structure converged again in HSE06. At each charge DFT relaxed starting structures about the site, and for a full shell that stayed there a learned potential proposed more. The lowest form at the site was taken, which needn't be the lowest in the cell. Where hops were searched, it then settled, step by step, into any lower minimum that it reaches with its electrons kept, either over less than 0.2 eV or, if that minimum is no hop away, by a way no higher than its lowest hop. Values are for the settled form unless they say otherwise. A vacancy lies at that O site of the perfect film which is left over when all O are matched to those by the least movement, so it can move while trapped electrons stay on some of the same metals. An ionised one often settles at another site, and its main level then includes that move. Annealing, which wasn't done, would let an ionised one find lower sites and the glass close up further about it, and so raise its levels. Where no other start held two electrons, some moved metals or an O by 1 to 3 Å to make room for them, and how fast such a form arises is unknown. A hop moves an O or H by over 1.5 Å to another site, or changes what an H is bonded to. It keeps any trapped electrons at every minimum and saddle on its way, and in r²SCAN has a barrier back of at least 0.15 eV. Its barrier is r²SCAN's highest saddle over the start, with no zero-point energy or correction for images. Where it has several, those within 0.1 eV of that one were tested too, and some lower ones, as where its prefactor is large. Its rate adds the waiting time over any of them that lengthens the wait by a quarter or more in some method. An untested one may still be the slowest. A rate is along that one way, and counts no time in any minimum but the start. A hop's end may fall further. A single hop may be undone, so these aren't the activation energies of diffusion. Climbing-image nudged elastic bands (NEBs) ran towards the likeliest neighbouring minima. A saddle was sought at each hump, and any that converged was relaxed down both sides, until saddles, or NEBs with no hump, joined the two ends, or a few rounds had run. The lowest hops found are given, with each sort of end in turn. Rates are from harmonic transition-state theory with quantum modes and no thermal expansion, times Skodje and Truhlar's tunnelling factor for a parabolic barrier. A prefactor is one saddle's rate divided by exp(−barrier/kT), so it includes the zero-point energy, which the barrier leaves out. Every method's rate has r²SCAN's prefactor, in which any other mode within 15 cm⁻¹ of zero counts as 15. The modes are the whole cell's, at the lower cutoff. Structures and charges are r²SCAN's. A metal counts as bonded to O and to H within 2.65 and 2.45 Å for In and 3.2 and 2.9 Å for La. A bond to O is broken or made if it passes that by 0.15 Å on both sides. Coordinates are in Å from the O, the vacant site, the H or the middle of two H.", "film's_making": "The film is modelled by 6 cubic and periodic cells of 150 atoms, with no surface and no hydrogen of their own. They're fully oxidised (In at +3, La at +3), so no cation dopes them, and they have no carriers. A learned potential cooled each from a melt, at 30 K/ps from 1,900 to 700 K, at no pressure. Its cations began mixed at random, and cells so small can't show whether they would separate. r²SCAN relaxed the cells to zero pressure, though a cube keeps a shear stress, mostly of 1 to 2 GPa, and aged them: it put a vacancy (neutral, and +2) or a proton at each O, or a hydride beside each metal atom, relaxed, undid that and relaxed again, and kept forms that were over 0.04 eV lower with no O–O or metal–metal bond. A wider search can still find lower ones. A sputtered or ALD film isn't made so, and its structure may differ.", "known_errors": "A random sample of defects was repeated, across some tens of amorphous oxides of In or Sn with various other cations. At the same structures, 55 r²SCAN barriers differed in VASP by 0.04 eV (root mean square; 5% of their mean). Against the RPA at the same structures, 227 barriers differed by 14% of their mean in r²SCAN, 8% in HSE06, 7% in DD-PBE0 and 18% in HISS (root mean squares). On average r²SCAN's were 7% lower, and HISS's 7% higher. The following tests are of the same methods in amorphous In–Ga–Zn oxides, and not in this film. At 34 sites r²SCAN's search was repeated with twice the effort and another seed. Of their 50 lowest barriers, 37 stayed within 0.05 eV. The rest moved by a median of 24%, and three several-fold, mostly as the defect began in another form. At the full cutoff and with opposite finite differences, 12 hops' r²SCAN prefactors moved by 0.08 of a decade (root mean square; 20%), but the harmonic approximation itself wasn't tested. Converged again in cells eight times as large, in r²SCAN at the lower cutoff, 61 barriers moved by 0.10 eV (root mean square; 12% of their mean), and most where the defect rearranges the film widely. Nine more had saddles whose filled level lay over r²SCAN's conduction edge or within 0.3 eV of it, and at least four of those ionised. Even with their electrons kept at the defect, the nine fell by 25% on average (17% in HSE06 at those structures), and two by over 75%. ", "lab_check": "Nothing that this method gives for defects in this film has been checked against measurements. Against six measured amorphous oxides with Sn or Mg, HSE06's gaps were on average 31% too narrow, and HISS's and DD-PBE0's 12 and 15% off (root mean squares). What follows is of the same method in oxides of In, Ga and Zn alone. We found no measured barrier or rate that is known to be this defect's, so these values are unchecked. Models of films' anneals and transistors' drift that were built on like calculations have missed their tests against measurements.", "cell": {"atoms": "In50 La10 O90", "side_Å": 12.8, "film's_density_g/cm³": 6.82}, "site": "cell 1, site 112 (In4), an O that was chosen at random, apart from its cell's others", "charges": [{"charge": "+2", "start": {"vacant_O_site_in_the_perfect_film,_which_isn't_the_chosen_one": {"its_metals_(and_how_many_O_each_has)": "In at 2.17 Å (6 O), In at 2.21 Å (6 O), In at 2.39 Å (6 O), La at 2.39 Å (8 O)", "Bader_charge_e": -1.32, "electron's_potential_energy_over_the_mean_at_O_eV": 0.42}}, "search": "20 relaxations at neighbouring places, 38 NEBs and 31 saddles", "hops": [{"hop": "the vacancy moves", "saddles_on_the_way": 4, "film's_change": {"furthest_move": "O by 2.22 Å", "move_over_0.5_Å": "7 O and 1 In", "bonds_broken": "7 In–O and 3 La–O", "bonds_made": "8 In–O and 1 La–O"}, "saddle": {"its_unstable_mode_moves_most": "O", "moving_O's_metals": "In at 2.02 Å (5 O), In at 2.12 Å (6 O), In at 2.12 Å (5 O)", "atoms_within_3.5_Å_of_the_moving_O_xyz": "O 0.00 0.00 0.00; In -0.65 -0.21 1.90; In 1.09 -0.89 -1.59; In -0.06 2.10 -0.31; O 0.86 1.33 -2.12; O -1.38 1.78 1.53; O 1.57 -1.08 2.03; O -0.68 -1.69 -2.46; O 3.02 0.06 -1.08; O 1.42 -2.82 -0.58; In 3.07 -0.24 0.94; In -2.52 -0.90 -2.05; O -2.20 -1.61 2.14; O -1.74 2.81 -1.11", "imaginary_wavenumber_cm⁻¹": 49}, "end": {"metals_about_the_emptied_site": "In4"}, "end_over_the_start_eV": {"r²SCAN": 0.1, "HSE06": -0.09, "DD-PBE0": -0.07, "HISS": -0.26}, "barrier_eV": {"r²SCAN": 0.4, "HSE06": 0.16, "DD-PBE0": 0.18, "HISS": -0.04}, "barrier's_range_across_methods": {"eV": 0.44, "percent_of_their_mean": 256}, "zero-point_change_eV": 0.05, "other_saddles_that_slow_it": [{"over_r²SCAN's_highest_eV": {"r²SCAN": -0.02, "HSE06": 0.05, "DD-PBE0": 0.04, "HISS": 0.13}, "imaginary_wavenumber_cm⁻¹": 86, "zero-point_change_eV": 0.04, "prefactor_THz": {"100 °C": 2.2, "250 °C": 2.7, "400 °C": 3.0}}, {"over_r²SCAN's_highest_eV": {"r²SCAN": -0.17, "HSE06": -0.04, "DD-PBE0": -0.05, "HISS": 0.06}, "imaginary_wavenumber_cm⁻¹": 61, "zero-point_change_eV": 0.03, "prefactor_THz": {"100 °C": 2.0, "250 °C": 2.4, "400 °C": 2.6}}, {"over_r²SCAN's_highest_eV": {"r²SCAN": -0.26, "HSE06": -0.12, "DD-PBE0": -0.14, "HISS": -0.05}, "imaginary_wavenumber_cm⁻¹": 56, "zero-point_change_eV": 0.03, "prefactor_THz": {"100 °C": 0.72, "250 °C": 0.85, "400 °C": 0.92}}], "rates": {"100 °C": {"prefactor_THz": 1.2, "log10_of_the_rate_per_second": {"r²SCAN": 6.6, "HSE06": 9.4, "DD-PBE0": 9.2, "HISS": 11.1}, "range_in_decades": 4.5}, "250 °C": {"prefactor_THz": 1.6, "log10_of_the_rate_per_second": {"r²SCAN": 8.2, "HSE06": 10.2, "DD-PBE0": 10.0}, "range_in_decades": 2.0}, "400 °C": {"prefactor_THz": 1.9, "log10_of_the_rate_per_second": {"r²SCAN": 9.1, "HSE06": 10.6, "DD-PBE0": 10.5}, "range_in_decades": 1.5}}, "notes": ["No rate is given where the highest saddle counted, with its zero-point energy, is under 2kT, or where it would pass kT/h, as the theory then fails.", "Its rates count the other saddles given too, while the barrier and the prefactor beside them are those of r²SCAN's highest alone. A height over it is from single points at both saddles, as the search left them, with spin tested only at a narrow gap."]}, {"hop": "the vacancy moves", "saddles_on_the_way": 3, "at_the_highest": "a rearrangement on the way", "film's_change": {"furthest_move": "O by 2.67 Å", "move_over_0.5_Å": "4 O", "bonds_broken": "8 In–O", "bonds_made": "7 In–O"}, "saddle": {"its_unstable_mode_moves_most": "O", "moving_O's_metals": "In at 2.11 Å (6 O), In at 2.22 Å (5 O), In at 2.33 Å (5 O)", "atoms_within_3.5_Å_of_the_moving_O_xyz": "O 0.00 0.00 0.00; In -1.66 -1.10 -0.70; In 1.64 -0.52 -1.41; In -1.11 1.01 1.78; O -1.51 -1.18 1.76; In 0.85 -1.59 1.97; O 0.32 2.43 1.18; O 2.18 1.48 -0.79; O 0.10 -2.01 -1.92; In 0.08 2.64 -0.94; In 2.39 1.71 1.30; O 2.36 -0.05 2.34; O 0.03 1.82 -2.82; O -2.27 -0.17 -2.57", "imaginary_wavenumber_cm⁻¹": 126}, "end": {"metals_about_the_emptied_site": "In4"}, "end_over_the_start_eV": {"r²SCAN": -0.29, "HSE06": -0.41, "DD-PBE0": -0.4, "HISS": -0.54}, "barrier_eV": {"r²SCAN": 0.53, "HSE06": 0.5, "DD-PBE0": 0.51, "HISS": 0.5}, "barrier's_range_across_methods": {"eV": 0.03, "percent_of_their_mean": 6}, "zero-point_change_eV": 0.0, "rates": {"100 °C": {"prefactor_THz": 9.2, "log10_of_the_rate_per_second": {"r²SCAN": 5.8, "HSE06": 6.2, "DD-PBE0": 6.1, "HISS": 6.2}, "range_in_decades": 0.4}, "250 °C": {"prefactor_THz": 10.0, "log10_of_the_rate_per_second": {"r²SCAN": 7.9, "HSE06": 8.2, "DD-PBE0": 8.1, "HISS": 8.2}, "range_in_decades": 0.3}, "400 °C": {"prefactor_THz": 10.0, "log10_of_the_rate_per_second": {"r²SCAN": 9.0, "HSE06": 9.2, "DD-PBE0": 9.2, "HISS": 9.3}, "range_in_decades": 0.2}}, "notes": ["At the end, relaxing in HSE06 led to another structure, with a move of 0.7 Å, so that has no value."]}, {"hop": "the vacancy moves", "saddles_on_the_way": 5, "at_the_highest": "a rearrangement on the way", "film's_change": {"furthest_move": "O by 2.35 Å", "move_over_0.5_Å": "9 O, 3 In and 1 La", "bonds_broken": "9 In–O and 4 La–O", "bonds_made": "9 In–O and 1 La–O"}, "saddle": {"its_unstable_mode_moves_most": "O", "moving_O's_metals": "In at 2.11 Å (5 O), In at 2.22 Å (6 O), In at 2.44 Å (6 O), In at 2.63 Å (5 O)", "atoms_within_3.5_Å_of_the_moving_O_xyz": "O 0.00 0.00 0.00; In 2.08 0.17 -0.30; In -1.59 -0.92 -1.25; In -1.67 1.35 1.16; In 0.58 -0.97 2.38; O -1.36 -0.23 2.46; O -2.65 0.83 -0.69; O 2.28 0.10 1.82; O -0.18 -2.40 -1.92; O 0.15 2.39 2.03; O 2.19 0.27 -2.35; In 0.55 -3.27 -0.10; O -1.28 0.57 -3.03; O -2.37 -2.37 0.23", "imaginary_wavenumber_cm⁻¹": 60}, "end": {"metals_about_the_emptied_site": "In2La2"}, "end_over_the_start_eV": {"r²SCAN": -0.9, "HSE06": -1.0, "DD-PBE0": -0.99, "HISS": -1.17}, "barrier_eV": {"r²SCAN": 0.56, "HSE06": 0.45, "DD-PBE0": 0.46, "HISS": 0.4}, "barrier's_range_across_methods": {"eV": 0.16, "percent_of_their_mean": 35}, "zero-point_change_eV": 0.03, "other_saddles_that_slow_it": [{"over_r²SCAN's_highest_eV": {"r²SCAN": -0.01, "HSE06": -0.09, "DD-PBE0": -0.09, "HISS": -0.22}, "imaginary_wavenumber_cm⁻¹": 62, "zero-point_change_eV": 0.06, "prefactor_THz": {"100 °C": 0.16, "250 °C": 0.21, "400 °C": 0.24}}, {"over_r²SCAN's_highest_eV": {"r²SCAN": -0.17, "HSE06": -0.23, "DD-PBE0": -0.23, "HISS": -0.3}, "imaginary_wavenumber_cm⁻¹": 76, "zero-point_change_eV": 0.05, "prefactor_THz": {"100 °C": 0.2, "250 °C": 0.25, "400 °C": 0.28}}], "rates": {"100 °C": {"prefactor_THz": 1.4, "log10_of_the_rate_per_second": {"r²SCAN": 3.8, "HSE06": 5.9, "DD-PBE0": 5.7, "HISS": 6.8}, "range_in_decades": 3.0}, "250 °C": {"prefactor_THz": 1.6, "log10_of_the_rate_per_second": {"r²SCAN": 6.0, "HSE06": 7.6, "DD-PBE0": 7.4, "HISS": 8.4}, "range_in_decades": 2.4}, "400 °C": {"prefactor_THz": 1.7, "log10_of_the_rate_per_second": {"r²SCAN": 7.2, "HSE06": 8.4, "DD-PBE0": 8.3, "HISS": 9.2}, "range_in_decades": 2.0}}, "notes": ["At the saddle, relaxing in HSE06 led to another structure, with a move of 0.8 Å, so that has no value.", "Its rates count the other saddles given too, while the barrier and the prefactor beside them are those of r²SCAN's highest alone. A height over it is from single points at both saddles, as the search left them, with spin tested only at a narrow gap."]}], "notes": ["At the start, relaxing in HSE06 led to another structure, with a move of 0.6 Å, so that has no value."]}, {"charge": "0", "start": {"vacant_O_site_in_the_perfect_film": {"its_metals_(and_how_many_O_each_has)": "In at 2.12 Å (5 O), In at 2.17 Å (6 O), In at 2.28 Å (6 O), In at 2.41 Å (5 O)", "Bader_charge_e": -1.28, "electron's_potential_energy_over_the_mean_at_O_eV": -0.36}, "trapped_electrons": {"of_the_highest_filled_level": "In with 4 O has 21% (and gains 0.64 e), In with 5 O has 11% (and gains 0.30 e)", "closest_of_those_metals": "In–In at 3.57 Å, against 3.71 in the perfect film"}}, "search": "15 relaxations at neighbouring places, 12 NEBs and 14 saddles", "ionising": "It can give electrons to the conduction band. In r²SCAN the lowest such way found has its top 0.10 eV over the start. That is only an upper bound, and has no rate, since the band lies well over its true edge at this k-point. That way is lower than any hop that was found at this charge, so in r²SCAN it would probably ionise first.", "hops": [{"hop": "the vacancy moves", "saddles_on_the_way": 1, "film's_change": {"furthest_move": "O by 2.31 Å", "move_over_0.5_Å": "2 O", "bonds_broken": "2 In–O", "bonds_made": "2 In–O"}, "saddle": {"its_unstable_mode_moves_most": "O", "moving_O's_metals": "In at 1.99 Å (5 O), In at 2.03 Å (5 O), La at 2.44 Å (8 O)", "atoms_within_3.5_Å_of_the_moving_O_xyz": "O 0.00 0.00 0.00; In -0.49 -1.69 -0.92; In -0.19 0.68 1.90; La 0.44 2.05 -1.26; O -0.01 0.03 -2.62; O -0.24 2.66 0.98; O 0.46 -1.18 2.67; O 2.55 1.63 -0.07; In -2.84 0.61 -1.04; O -0.45 -3.24 0.62; O -2.14 0.46 2.59", "imaginary_wavenumber_cm⁻¹": 187}, "end": {"trapped_electrons": {"of_the_highest_filled_level": "In with 4 O has 26% (and gains 0.80 e), In with 5 O has 10% (and gains 0.30 e)", "closest_of_those_metals": "In–In at 3.02 Å, against 3.56 in the perfect film"}, "metals_about_the_emptied_site": "In3La"}, "end_over_the_start_eV": {"r²SCAN": 0.55, "HSE06": 0.62, "DD-PBE0": 0.61, "HISS": 0.68, "HSE06, relaxed": 0.57}, "barrier_eV": {"r²SCAN": 1.32, "HSE06": 1.4, "DD-PBE0": 1.44, "HISS": 1.62, "HSE06, relaxed": 1.33}, "barrier's_range_across_methods": {"eV": 0.3, "percent_of_their_mean": 21}, "zero-point_change_eV": -0.01, "rates": {"100 °C": {"prefactor_THz": 17.0, "log10_of_the_rate_per_second": {"DD-PBE0": -6.2}}, "250 °C": {"prefactor_THz": 17.0, "log10_of_the_rate_per_second": {"DD-PBE0": -0.6}}, "400 °C": {"prefactor_THz": 17.0, "log10_of_the_rate_per_second": {"DD-PBE0": 2.5}}}, "notes": ["At the saddle, in r²SCAN, HSE06, HISS and relaxed HSE06, the highest filled level lies over the conduction edge or within 0.3 eV of it, so in a larger cell the band may take its electrons."]}], "notes": ["The search went on past any minimum in which its electrons stayed on the same two metals, or in the same lone pair of a Sn, Sb or Ge, and counted that as its own site."]}], "note_on_the_runs": "A run of rough relaxations has up to four, with the time of all and the steps of the longest.", "run_times": ["rough r²SCAN relaxations of a search, in our DFT code, 11 runs (149 atoms): 321 to 1,028 s each on 4 vCPUs (AMD EPYC, AMD EPYC 9755, Intel Xeon).", "rough r²SCAN bands, with their saddles and descents, in our DFT code, 50 runs (149 atoms): 189 to 3,377 s each on 4 vCPUs (AMD EPYC, AMD EPYC 9755, Intel Xeon).", "r²SCAN saddle search and single point, in our DFT code, 5 runs (149 atoms): 254 to 880 s each on 8 vCPUs (AMD EPYC, AMD EPYC 9755, Intel Xeon).", "single points in HSE06, DD-PBE0, HISS, with the search for lower states, in our DFT code, 8 runs (149 atoms): 38 to 130 s each on one H100.", "HSE06 saddle search and single point, in our DFT code, 4 runs (149 atoms): 29 to 83 s each on one H100.", "r²SCAN relaxation and single point, in our DFT code, 4 runs (149 atoms): 168 to 477 s each on 8 vCPUs (AMD EPYC, AMD EPYC 9755, Intel Xeon).", "HSE06 relaxation and single point, in our DFT code, 4 runs (149 atoms): 22 to 24 s each on one H100.", "the whole cell's rough r²SCAN force constants, by finite differences, in our DFT code, 13 runs (149 atoms): 136 to 188 s each on one H100.", "single points in r²SCAN, HSE06, DD-PBE0, HISS, with the search for lower states, in our DFT code, 9 runs (149 atoms): 39 to 70 s each on one H100."]}